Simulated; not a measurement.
{"material": "amorphous Si₉₁La₉ oxynitride with 6% N", "family": "silicate, aluminate and oxynitride glasses", "design": {"Al": 0, "Mg": 0, "Sr": 0, "La": 9, "Y": 0, "Sc": 0, "Ta": 0, "Ti": 0, "nitrogen": 6}, "nominal_atomic_percent": {"Si": 31.4, "La": 3.11, "O": 61.56, "N": 3.93}, "method": "One small cell of this glass, which a learned potential quenched from the melt. r²SCAN in the DFT code relaxed the atoms without spin, in a cell whose volume the potential had set, and HSE06 was run on the result. A gap lies between a cell's highest filled and lowest empty levels at Γ, so tail and defect states count. The formation energy is from the elements' crystals and O₂ and N₂ molecules, with no correction. The quench is many orders of magnitude faster than any real melt's, and the glass has no hydrogen or pores, so a deposited film may be denser or lighter. This composition may crystallise, unmix or lose nitrogen when it is really melted.", "check_against_measurements": "None of these values has been checked against measurements.", "atoms_in_the_cell": {"La": 2, "N": 4, "O": 49, "Si": 26}, "shows_crystalline_order": false, "formation_energy_ev_per_atom": -2.779, "r2scan_gap_ev": 3.343, "hse06_gap_ev": 4.977, "relaxation": {"converged": true, "steps": 7, "energy_change_ev": -0.125, "largest_force_left_ev_per_angstrom": 0.04}, "structure_from_the_learned_potential": {"cubic_cell_side_angstrom": 10.638, "positions_angstrom": {"La": [[9.906, 2.208, 5.3], [0.496, 9.127, 0.346]], "N": [[5.98, 5.105, 4.804], [5.141, 9.552, 9.161], [6.448, 6.906, 9.184], [1.355, 2.88, 4.229]], "O": [[5.649, 7.96, 4.797], [3.592, 9.235, 2.255], [9.898, 9.974, 9.261], [6.773, 6.652, 2.717], [5.056, 0.997, 1.846], [10.119, 0.159, 1.513], [4.036, 3.366, 3.859], [10.157, 8.118, 5.755], [8.489, 6.232, 5.183], [6.309, 4.066, 2.436], [9.494, 10.46, 6.652], [9.377, 2.354, 0.074], [8.281, 3.642, 5.553], [9.294, 6.455, 8.879], [3.707, 2.569, 10.038], [4.104, 5.586, 9.932], [10.477, 4.132, 8.927], [8.078, 8.186, 7.416], [2.733, 7.283, 0.627], [5.754, 3.924, 9.02], [3.336, 1.682, 5.8], [3.452, 7.639, 8.547], [0.061, 5.738, 6.777], [0.662, 4.772, 2.098], [8.802, 5.237, 2.17], [7.165, 9.447, 10.432], [6.767, 5.229, 0.371], [6.092, 1.448, 10.031], [7.753, 1.338, 1.973], [3.365, 10.142, 7.262], [4.917, 1.677, 7.772], [1.974, 2.837, 1.484], [4.236, 6.736, 2.942], [10.428, 7.296, 1.586], [6.291, 2.13, 4.02], [3.025, 0.851, 3.452], [7.365, 5.504, 7.272], [10.03, 2.499, 2.635], [1.19, 2.016, 9.763], [2.246, 9.583, 9.565], [7.821, 9.367, 5.129], [7.568, 0.318, 8.288], [1.381, 6.193, 9.203], [9.773, 1.822, 8.128], [5.25, 7.826, 0.754], [6.31, 10.17, 3.377], [0.072, 6.166, 4.032], [2.704, 0.541, 0.824], [5.443, 10.496, 5.813]], "Si": [[3.642, 0.226, 2.115], [5.624, 6.612, 3.87], [5.737, 5.388, 9.763], [9.188, 0.27, 8.226], [4.288, 0.679, 6.642], [5.101, 2.446, 9.202], [7.221, 5.312, 1.901], [2.923, 2.245, 4.329], [2.889, 6.656, 9.715], [7.489, 5.05, 5.712], [2.418, 2.016, 0.181], [10.361, 2.617, 9.445], [3.504, 9.298, 8.649], [9.298, 1.514, 1.503], [6.396, 1.035, 2.786], [5.635, 3.648, 3.852], [0.015, 5.662, 8.44], [0.896, 3.273, 2.634], [7.823, 6.769, 8.187], [6.245, 9.481, 4.831], [8.885, 8.981, 6.25], [6.48, 10.619, 9.459], [10.066, 6.519, 5.448], [10.263, 5.969, 2.437], [3.933, 7.748, 1.683], [5.999, 8.326, 10.05]]}}, "structure_relaxed_by_dft": {"cubic_cell_side_angstrom": 10.638, "positions_angstrom": {"La": [[9.947, 2.261, 5.29], [0.464, 9.163, 0.394]], "N": [[5.99, 5.108, 4.8], [5.098, 9.56, 9.163], [6.437, 6.895, 9.167], [1.383, 2.881, 4.197]], "O": [[5.671, 7.96, 4.784], [3.627, 9.239, 2.213], [9.823, 10.039, 9.354], [6.77, 6.638, 2.714], [5.107, 0.982, 1.83], [10.203, 0.264, 1.557], [4.054, 3.367, 3.85], [10.167, 8.122, 5.724], [8.449, 6.301, 5.206], [6.329, 4.041, 2.444], [9.536, 10.424, 6.707], [9.39, 2.403, 0.094], [8.311, 3.688, 5.509], [9.301, 6.422, 8.933], [3.682, 2.587, 9.997], [4.089, 5.571, 9.949], [10.523, 4.108, 8.905], [8.127, 8.15, 7.44], [2.72, 7.28, 0.627], [5.74, 3.923, 9.003], [3.33, 1.668, 5.775], [3.483, 7.623, 8.557], [0.022, 5.749, 6.789], [0.691, 4.801, 2.065], [8.805, 5.22, 2.163], [7.147, 9.441, 10.394], [6.73, 5.226, 0.376], [6.078, 1.445, 10.007], [7.786, 1.353, 1.996], [3.307, 10.146, 7.27], [4.889, 1.661, 7.765], [1.944, 2.802, 1.464], [4.23, 6.752, 2.943], [10.419, 7.324, 1.671], [6.284, 2.117, 4.038], [3.062, 0.862, 3.407], [7.42, 5.46, 7.293], [10.013, 2.589, 2.667], [1.171, 1.956, 9.75], [2.186, 9.529, 9.553], [7.814, 9.392, 5.201], [7.535, 0.299, 8.255], [1.39, 6.192, 9.19], [9.733, 1.826, 8.134], [5.243, 7.795, 0.719], [6.346, 10.174, 3.391], [0.039, 6.079, 4.064], [2.767, 0.54, 0.778], [5.408, 10.474, 5.819]], "Si": [[3.684, 0.225, 2.072], [5.621, 6.62, 3.858], [5.713, 5.384, 9.762], [9.162, 0.27, 8.247], [4.251, 0.657, 6.642], [5.086, 2.443, 9.187], [7.22, 5.298, 1.903], [2.948, 2.234, 4.301], [2.887, 6.656, 9.716], [7.496, 5.08, 5.708], [2.407, 1.993, 0.153], [10.36, 2.601, 9.445], [3.456, 9.283, 8.653], [9.333, 1.576, 1.527], [6.42, 1.036, 2.79], [5.651, 3.64, 3.855], [0.021, 5.652, 8.451], [0.907, 3.303, 2.611], [7.842, 6.742, 8.212], [6.247, 9.487, 4.843], [8.907, 8.965, 6.275], [6.45, 10.611, 9.429], [10.045, 6.523, 5.453], [10.263, 5.967, 2.448], [3.935, 7.739, 1.66], [5.977, 8.328, 10.022]]}}, "run_times": ["a learned potential's quench at 7 K/ps in LAMMPS, 4 melts to a run, 4 runs (400 atoms): 4,103 to 4,232 s each on 4 vCPUs (AMD EPYC).", "a learned potential's quench of 6 small cells in LAMMPS (81 atoms): 231 s on 4 vCPUs (AMD EPYC).", "r²SCAN relaxation, 6 runs (79 to 81 atoms): 38 to 100 s each on 16 vCPUs (Intel Xeon).", "r²SCAN single point, 6 runs (79 to 81 atoms): 9 to 22 s each on 16 vCPUs (AMD EPYC, Intel Xeon).", "HSE06 single point, 6 runs (79 to 81 atoms): 18 to 40 s each on 16 vCPUs (Intel Xeon)."]}